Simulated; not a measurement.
{"formula": "YRu6P4", "space_group": "P-6m2", "property": "orbital make-up of the electronic states", "method": {"name": "r²SCAN, with Löwdin's projections of the states", "program": "our DFT code", "known_error": "In our tests on 61 crystals, our DFT code and VASP agreed within 0.05 eV on a centre and 1 point on a share nine times in ten, but another choice of orbitals often changes a share by 10 to 60% of itself, and typically moves a centre by 0.1 eV, or by 0.3 for an early metal's d and 0.7 for a metal's p."}, "notes": ["Our DFT code projects the states on free atoms' orbitals, made orthogonal by Löwdin's method, and our own script averages over energy, so counts and shares are approximate.", "A shell's centre is the mean energy of the middle 80% of its filled states, over all its element's atoms, and its marks are the means around their 10% and 90% points. Its count includes its share of the bonds, so a formally empty shell has one too.", "Energies are from the Fermi level, and states are counted down to −12 eV, or −17 for Y 4d and P 3p. A shell may have gaps between its marks, so its centre is a mean and needn't be a level. Weight in a distant band can pull a mark far out, and the centre too.", "Densities of states are of both spins, and are converged to about 5%, except beside narrow peaks and in dips. Those at the Fermi level are averaged over about 0.1 eV, so beside a steep edge they take in its tail.", "The rest of the states lies in shells that aren't named, such as most elements' outer s, or in no orbital, as between the atoms. Most metals' empty p shells aren't projected on, so their neighbours' counts and shares take in part of that weight.", "The d shell of Y is wide enough to take in part of the neighbours' states, so its weight in the filled states and at the Fermi level can be too high."], "values": {"filled_shells": {"Y 4d": {"electrons_per_atom": 2.2, "centre_eV": -3.2, "lower_mark_eV": null, "upper_mark_eV": -0.8}, "Ru 4d": {"electrons_per_atom": 7.3, "centre_eV": -2.81, "lower_mark_eV": -6.0, "upper_mark_eV": -0.7}, "P 3p": {"electrons_per_atom": 3.4, "centre_eV": -5.15, "lower_mark_eV": -7.1, "upper_mark_eV": -2.0}}, "states_at_the_fermi_level_per_eV_per_atom": 0.38, "mean_states_per_eV_per_atom_in_ranges_from_the_fermi_level": {"−1.5 to 0 eV": 0.96, "−0.3 to 0 eV": 0.39, "0 to 0.3 eV": 0.4, "0 to 1.5 eV": 0.38}, "shares_at_the_fermi_level_percent": {"Ru 4d": 73, "P 3p": 12, "Y 4d": 5, "the rest": 9}, "states_at_the_fermi_level_per_eV_per_atom_of_its_element": {"Y 4d": 0.23, "Ru 4d": 0.52, "P 3p": 0.13}}, "structure": {"cell": {"a": 6.899, "c": 3.718}, "sites": [["Y", "1a", 0, 0, 0], ["Ru", "3j", 0.5351, 0.4649, 0], ["Ru", "3k", 0.1995, 0.8005, 0.5], ["P", "1c", "1/3", "2/3", 0], ["P", "3k", 0.8107, 0.1893, 0.5]], "relaxed_in": "r²SCAN", "starting_structure": "a guess, made by putting other elements into another crystal's structure, and relaxing or resizing it with learned potentials"}, "ground_state": {"method": "r²SCAN", "program": "our DFT code", "energy_above_hull_meV_per_atom": 5, "magnetic_order": "none"}, "notes_on_the_results": {"notes": ["Part of Y 4d lies far down, among the s bands, which pull its lower mark down to −9.2 eV, so that isn't given as a value.", "Within 1.5 eV of the Fermi level the density of states, per eV and atom and averaged over about 0.1 eV, is highest (1.53) at −1.10 eV. It stays above half of that from −1.83 to −0.48 eV, which reaches beyond those 1.5 eV. Within 1.5 eV of the Fermi level it is lowest (0.24) at +0.50 eV."]}, "run_times": {"this_property": ["Our DFT code, r²SCAN single point with density of states (11 atoms, 360 k-points, 2,178-point k-mesh for the density of states): 23 s on 16 vCPUs (AMD EPYC)."]}}